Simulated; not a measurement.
{"formula": "TaTcS4", "space_group": "Pm", "property": "orbital make-up of the electronic states", "method": {"name": "r²SCAN+rVV10, with Löwdin's projections of the states", "program": "our DFT code", "known_error": "In our tests on 61 crystals, our DFT code and VASP agreed within 0.05 eV on a centre and 1 point on a share nine times in ten, but another choice of orbitals often changes a share by 10 to 60% of itself, and typically moves a centre by 0.1 eV, or by 0.3 for an early metal's d and 0.7 for a metal's p."}, "notes": ["Our DFT code projects the states on free atoms' orbitals, made orthogonal by Löwdin's method, and our own script averages over energy, so counts and shares are approximate.", "A shell's centre is the mean energy of the middle 80% of its filled states, over all its element's atoms, and its marks are the means around their 10% and 90% points. Its count includes its share of the bonds, so a formally empty shell has one too.", "Energies are from the valence-band top, and states are counted down to −12 eV, or −17 for Ta 5d and S 3p. A shell may have gaps between its marks, so its centre is a mean and needn't be a level. Weight in a distant band can pull a mark far out, and the centre too.", "The shares of the highest filled and the lowest empty state are means over any states that are degenerate with them. Those within 0.3 eV can differ, since a flatter band nearby can outweigh that state.", "The rest of the states lies in shells that aren't named, such as most elements' outer s, or in no orbital, as between the atoms. Most metals' empty p shells aren't projected on, so their neighbours' counts and shares take in part of that weight.", "These states are calculated without spin–orbit coupling, which would split Ta 5d."], "caution": "The crystal's structure or ground state is in some doubt; see the notes after the results.", "structure": {"cell": {"a": 5.545, "b": 3.21, "c": 6.467, "beta": 107.08}, "sites": [["Ta", "1a", 0, 0, 0], ["Tc", "1b", 0.5003, 0.5, 0.0002], ["S", "1a", 0.2526, 0, 0.7517], ["S", "1a", 0.4223, 0, 0.248], ["S", "1b", 0.7373, 0.5, 0.7457], ["S", "1b", 0.9119, 0.5, 0.2553]], "relaxed_in": "r²SCAN+rVV10", "starting_structure": "a guess, made by putting other elements into another crystal's structure, and relaxing or resizing it with learned potentials"}, "values": {"filled_shells": {"Ta 5d": {"electrons_per_atom": 3.9, "centre_eV": null, "lower_mark_eV": null, "upper_mark_eV": -1.1}, "Tc 4d": {"electrons_per_atom": 5.7, "centre_eV": -3.49, "lower_mark_eV": -6.1, "upper_mark_eV": -1.2}, "S 3p": {"electrons_per_atom": 4.3, "centre_eV": -3.91, "lower_mark_eV": -6.3, "upper_mark_eV": -1.8}}, "shares_within_0.3_eV_of_the_valence_band_top_percent": {"S 3p": 34, "Tc 4d": 34, "Ta 5d": 25, "the rest": 7}, "shares_within_0.3_eV_of_the_conduction_band_bottom_percent": {"Tc 4d": 69, "S 3p": 23, "Ta 5d": 4, "the rest": 4}, "shares_of_the_highest_filled_state_percent": {"Tc 4d": 38, "S 3p": 32, "Ta 5d": 22, "the rest": 8}, "shares_of_the_lowest_empty_state_percent": {"Tc 4d": 80, "S 3p": 14, "Ta 5d": 3, "the rest": 4}}, "ground_state": {"method": "r²SCAN+rVV10", "program": "our DFT code", "energy_above_hull_meV_per_atom": 0, "magnetic_order": "none"}, "notes_on_the_results": {"notes": ["Part of Ta 5d lies far down, among the s bands, which pull its lower mark down to −10.6 eV, and can pull its centre too, which comes out at −3.91 eV, so neither is given as a value.", "The remaining notes are on the crystal's structure and ground state.", "In r²SCAN+rVV10, a gap as narrow as this crystal's is often half the real one, or less."]}, "run_times": {"this_property": ["Our DFT code, r²SCAN+rVV10 single point with density of states (6 atoms, 270 k-points, 1,683-point k-mesh for the density of states): 38 s on 16 vCPUs (Intel Xeon)."]}}